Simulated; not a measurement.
{"formula": "Fr2P2S6", "space_group": "Immm", "property": "Bader charges", "method": {"name": "r²SCAN+rVV10, with Bader's analysis of the density", "program": "our DFT code", "known_error": "In our tests on over 100 crystals, our DFT code's and VASP's mean charges of an element differed by 0.01 e in the median, and by about 0.3 e at most, in perchlorates, where our DFT code's match a calculation with all the electrons."}, "notes": ["Sites are numbered by element in the order of the structure's list, and are given only where an element's atoms differ by 0.05 e or more.", "A Bader charge is not an oxidation state: in a salt it's usually smaller, and in an alloy it also counts how the atoms share the space.", "Our own script averages the atoms' charges, and gives any maximum of the density on a bond between two like atoms of a non-metal or metalloid to those atoms.", "The values leave out spin–orbit coupling.", "The remaining notes are on the crystal's structure and ground state.", "Nearly all the compounds of Fr from which the hull is built are copies of like elements' compounds, so a missing competing phase is likelier than usual.", "The gap in r²SCAN+rVV10 is typically 20 to 30% too narrow, by our tests."], "structure": {"cell": {"a": 7.252, "b": 8.924, "c": 9.582}, "sites": [["Fr", "4g", 0, 0.2648, 0], ["P", "4i", 0, 0, 0.3447], ["S", "4h", 0, 0.1747, 0.5], ["S", "8m", 0.2339, 0, 0.2393]], "relaxed_in": "r²SCAN+rVV10", "starting_structure": "a guess, made by putting other elements into another crystal's structure, with its cell estimated from like compounds, by learned potentials and a fit to DFT's volumes"}, "values": {"mean_charges_e": {"Fr": 0.84, "P": 1.73, "S": -0.86}, "charges_of_unlike_sites_e": {"S1": -0.65, "S2": -0.96}, "mean_basin_volumes_Å3": {"Fr": 40.6, "P": 10.3, "S": 34.0}}, "ground_state": {"method": "r²SCAN+rVV10", "program": "our DFT code", "energy_above_hull_meV_per_atom": 0, "magnetic_order": "none"}, "run_times": {"this_property": ["Our DFT code, r²SCAN+rVV10 single point with Bader charges (10 atoms, 5×5×5 k-mesh): 36 s on 4 vCPUs (Intel Xeon)."]}}